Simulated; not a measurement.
{"title": "Ordered monolayers of R–SO₃H (R = phenyl) on bare tetragonal SrTiO₃(001), TiO₂-ended", "method": "Plane-wave PAW DFT in VASP 6.6.1, at 0 K with no vibrations. rev-vdW-DF2 relaxed the structures, and r²SCAN+rVV10, optB88-vdW and BEEF-vdW are single points on those. The three vdW-DFs use VASP's recommended PAW datasets at 500 eV, and r²SCAN+rVV10 harder ones at 600 eV. The single points have real-space projectors, a dipole correction and on a metal a finer mesh of k-points than the relaxations. Smearing is Gaussian, of 0.15 eV on a metal and otherwise 0.03, and energies are extrapolated to none. At each density, rigid molecules with extended chains were packed from random starts, the learned potential PET-MAD-S with D3 relaxed and varied the best of those, and DFT relaxed the lowest few. The free molecule is the lowest of up to four conformers, with its chain extended. A second search on the potential began from the lowest arrangements of the heads and their protons that it had found with ethyl tails.", "known_errors": "This kind of calculation missed our marks against measured monolayers, each of which was compared at its measured density, or else at the one with the lowest energy per molecule. For 33 layers the change of work function was off by 0.5 to 0.6 eV (69 to 87%, by the functional), mostly too negative, which is about as poor as guessing one value. Only 8 of those were measured from a clean face, and there rev-vdW-DF2 was off by 0.4 eV (56%). The tilts of 22 were off by 23° (109%), mostly too large. The thicknesses of 13 were off by 18%, and the densities of 18 by 19%, both mostly too small. The energies are unchecked. A second, harder search of 55 random layers found a packing over 0.1 eV lower for 3 of them, by up to 0.3 eV (16%). It moved their changes of work function, which depend strongly on the packing, by about 0.14 eV (12%) on average, and by up to 1.6 eV. Finer k-points moved 16 layers' energies by at most 0.02 eV (0.3% on average). The layer is a perfect crystal with at most three molecules in its cell, on a flat face. So small a cell can space the heads unevenly, which overstates a layer's crowding. A real layer has disordered chains, domains and pinholes, and may rebuild the face, as thiolates do on Cu, Ag and Au by binding adatoms. The search started from the stated form of the head, with acidic protons free to move, so another form may be lower. No barrier to forming the layer, or to its falling apart, was calculated. The energies leave out the entropy that a gas loses on binding, and any solvent, so they don't by themselves say which density forms. ", "face": {"name": "bare tetragonal SrTiO₃(001), TiO₂-ended", "made": "The slab was cut from the bulk crystal, with 5 planes, of which the lowest 2 are held. Its back is bare and relaxed. It keeps the lattice constants of r²SCAN+rVV10, and was relaxed again in each layer's own cell.", "caveat": "This slab is the plain cut of the crystal's low-temperature form, and leaves out any reconstruction of the real face."}, "molecule": {"formula": "C₆H₆O₃S", "smiles": "OS(=O)(=O)c1ccccc1", "R": "phenyl"}, "equation": "R–SO₃H → RSO₃* + H*", "notation": "* marks what is on the face, and a negative energy is downhill from the clean face and the gas. The H* is on one of the face's anions. A tilt is from the face's normal, and the thickness runs from the clean face's highest atom to each molecule's highest, both other than H, and is averaged over the cell's molecules. The change of work function is that of the vacuum level over the face, against that under the slab. It leaves out band bending.", "layers": [{"molecules_per_nm²": 4.95, "area_per_molecule_Å²": 20.2, "molecules_in_the_cell": 3, "k_points": "3×2", "energy_of_the_equation_per_molecule_eV": {"rev-vdW-DF2": -2.14, "r²SCAN+rVV10": -2.48, "optB88-vdW": -2.45, "BEEF-vdW": -1.53}, "energy_per_area_in_rev-vdW-DF2_eV_per_nm²": -10.6, "change_of_work_function_eV": {"rev-vdW-DF2": -0.92, "r²SCAN+rVV10": -0.8, "optB88-vdW": -0.91, "BEEF-vdW": -0.82}, "tilt_of_each_tail_degrees": [16, 21, 11], "thickness_Å": 7.1, "each_molecule's_bonds_to_the_face_Å": ["O–Ti 1.93", "O–Ti 2.01", "O–Ti 2.08, O–Ti 2.12"], "packings_relaxed_with_the_potential": 480, "DFT's_other_packings_above_it_eV_per_molecule": [0.09, 0.18]}, {"molecules_per_nm²": 3.3, "area_per_molecule_Å²": 30.3, "molecules_in_the_cell": 1, "k_points": "3×3", "energy_of_the_equation_per_molecule_eV": {"rev-vdW-DF2": -2.91, "r²SCAN+rVV10": -3.22, "optB88-vdW": -3.19, "BEEF-vdW": -2.6}, "energy_per_area_in_rev-vdW-DF2_eV_per_nm²": -9.6, "change_of_work_function_eV": {"rev-vdW-DF2": -1.07, "r²SCAN+rVV10": -1.0, "optB88-vdW": -1.07, "BEEF-vdW": -0.97}, "tilt_of_each_tail_degrees": [41], "thickness_Å": 6.4, "each_molecule's_bonds_to_the_face_Å": ["O–Ti 2.06, O–Ti 2.07"], "packings_relaxed_with_the_potential": 223, "DFT's_other_packings_above_it_eV_per_molecule": [0.1, 0.1]}, {"molecules_per_nm²": 2.2, "area_per_molecule_Å²": 45.4, "molecules_in_the_cell": 2, "k_points": "2×2", "energy_of_the_equation_per_molecule_eV": {"rev-vdW-DF2": -2.9, "r²SCAN+rVV10": -3.28, "optB88-vdW": -3.19, "BEEF-vdW": -2.44}, "energy_per_area_in_rev-vdW-DF2_eV_per_nm²": -6.4, "change_of_work_function_eV": {"rev-vdW-DF2": 0.55, "r²SCAN+rVV10": 0.64, "optB88-vdW": 0.56, "BEEF-vdW": 0.61}, "tilt_of_each_tail_degrees": [79, 67], "thickness_Å": 4.2, "each_molecule's_bonds_to_the_face_Å": ["O–Ti 2.06, O–Ti 2.13", "O–Ti 2.06, O–Ti 2.08"], "packings_relaxed_with_the_potential": 422, "DFT's_other_packings_above_it_eV_per_molecule": [0.02, 0.05]}], "between_the_densities": {"molecules_per_nm²_with_the_lowest_energy_per_molecule": {"rev-vdW-DF2": 3.3, "r²SCAN+rVV10": 2.2, "optB88-vdW": 3.3, "BEEF-vdW": 3.3}, "one_density_is_within_0.05_eV_of_the_lowest_in_every_method": false, "energy_of_each_added_molecule_eV": {"from 2.20 to 3.30 per nm²": {"rev-vdW-DF2": -2.9, "r²SCAN+rVV10": -3.1, "optB88-vdW": -3.2, "BEEF-vdW": -2.9}, "from 3.30 to 4.95 per nm²": {"rev-vdW-DF2": -0.6, "r²SCAN+rVV10": -1.0, "optB88-vdW": -1.0, "BEEF-vdW": 0.6}}, "note": "An added molecule's energy is a small difference between two layers, which magnifies their errors several times."}, "structure_of_one_layer": {"molecules_per_nm²": 4.95, "cell_Å": [[5.502, 0.0, 0.0], [0.0, 11.005, 0.0], [0.0, 0.0, 36.0]], "atoms_Å": ["Ti 2.75 2.67 1.09 held", "Ti 5.50 10.92 1.09 held", "O 1.37 1.44 1.02 held", "O 4.13 4.18 1.00 held", "O 4.11 1.43 1.01 held", "O 1.38 4.19 1.01 held", "Sr 5.50 2.71 2.84 held", "Sr 2.74 10.96 2.84 held", "O 2.76 2.79 2.94 held", "O 5.49 0.02 2.94 held", "Ti 5.49 10.93 4.94", "Ti 2.73 2.70 4.94", "O 4.09 4.21 4.96", "O 1.42 1.33 4.87", "O 1.32 4.10 4.84", "O 4.17 1.44 4.97", "Sr 2.70 10.95 6.86", "Sr 5.50 2.68 6.78", "O 0.13 -0.08 6.88", "O 2.60 2.85 6.84", "Ti 2.73 2.63 8.80", "Ti 5.39 11.05 8.86", "O 1.28 1.59 8.68", "O 4.24 4.07 8.40", "O 4.02 1.31 8.53", "O 1.58 4.43 8.97", "Ti 2.75 8.17 1.09 held", "Ti 5.50 5.42 1.09 held", "O 1.37 6.94 1.02 held", "O 4.13 9.68 1.00 held", "O 4.11 6.93 1.01 held", "O 1.38 9.69 1.01 held", "Sr 5.50 8.21 2.84 held", "Sr 2.74 5.46 2.84 held", "O 2.76 8.29 2.94 held", "O 5.49 5.52 2.94 held", "Ti 5.51 5.46 4.92", "Ti 2.73 8.21 4.93", "O 4.04 9.70 4.96", "O 1.44 6.84 4.83", "O 1.31 9.57 4.85", "O 4.19 6.97 4.99", "Sr 2.73 5.47 6.81", "Sr 5.50 8.22 6.88", "O 0.21 5.60 6.88", "O 2.59 8.29 6.95", "Ti 2.87 8.22 8.91", "Ti 5.33 5.41 8.78", "O 1.13 7.22 9.09", "O 4.29 9.54 8.76", "O 3.98 6.77 8.66", "O 1.65 9.96 9.06", "O 2.34 0.57 11.19", "S 1.03 1.05 11.63", "O 0.81 2.48 11.66", "O -0.04 0.41 10.75", "C 0.80 0.46 13.29", "C 1.83 -0.27 13.88", "C 1.72 -0.64 15.23", "C 0.58 -0.28 15.95", "C -0.45 0.44 15.34", "C -0.34 0.82 14.00", "H 2.72 -0.54 13.30", "H 2.52 -1.22 15.69", "H 0.49 -0.58 17.00", "H -1.34 0.70 15.90", "H -1.14 1.36 13.51", "O 4.28 9.78 12.21", "S 4.15 8.39 11.88", "O 3.00 8.16 10.91", "O 5.37 7.72 11.44", "C 3.64 7.67 13.43", "C 2.39 7.11 13.65", "C 2.06 6.74 14.96", "C 2.95 6.93 16.01", "C 4.19 7.53 15.77", "C 4.54 7.91 14.48", "H 1.69 6.99 12.82", "H 1.08 6.32 15.15", "H 2.67 6.63 17.02", "H 4.89 7.71 16.59", "H 5.48 8.42 14.28", "O 5.01 4.99 10.83", "S 3.75 4.38 11.34", "O 2.61 5.29 11.24", "O 3.44 3.07 10.70", "C 3.98 4.05 13.06", "C 2.91 3.44 13.72", "C 3.00 3.19 15.09", "C 4.15 3.57 15.78", "C 5.20 4.18 15.11", "C 5.14 4.43 13.74", "H 2.02 3.15 13.15", "H 2.17 2.68 15.59", "H 4.23 3.37 16.86", "H 6.11 4.45 15.66", "H 5.96 4.90 13.20", "H 2.07 10.45 9.83", "H 1.94 4.84 9.82", "H 0.69 7.56 9.93"]}, "run_times": ["rev-vdW-DF2 relaxation of a molecule in VASP, with the learned potential PET-MAD-S choosing the steps (16 atoms): 421 s on 32 vCPUs (Intel Xeon).", "single points of a molecule in VASP, in rev-vdW-DF2, optB88-vdW, BEEF-vdW (16 atoms): 269 s on 32 vCPUs (AMD EPYC).", "single points of a molecule in VASP, in r²SCAN+rVV10 (16 atoms): 225 s on 32 vCPUs (AMD EPYC).", "search over packings with the learned potential PET-MAD-S and D3, 12 runs (88 to 110 atoms): 647 to 1,581 s each on 32 vCPUs (AMD EPYC, Intel Xeon).", "rev-vdW-DF2 relaxation in VASP, with the learned potential PET-MAD-S choosing the steps, 10 runs (52 to 110 atoms): 430 to 2,872 s each on 32 vCPUs (AMD EPYC, Intel Xeon).", "single points in VASP, in rev-vdW-DF2, optB88-vdW, BEEF-vdW, 4 runs (52 to 110 atoms): 552 to 2,656 s each on 32 vCPUs (AMD EPYC, Intel Xeon).", "single points in VASP, in r²SCAN+rVV10, 6 runs (26 to 110 atoms): 396 to 2,672 s each on 32 vCPUs (AMD EPYC, Intel Xeon).", "single points in VASP, in rev-vdW-DF2, with spin, 2 runs (100 to 110 atoms): 630 to 1,311 s each on 32 vCPUs (AMD EPYC).", "search over packings with the learned potential PET-MAD-S and D3, 6 runs (38 to 42 atoms): 212 to 274 s each on 16 vCPUs (AMD EPYC, Intel Xeon).", "rev-vdW-DF2 relaxation in VASP, with the learned potential PET-MAD-S choosing the steps, 5 runs (26 to 42 atoms): 251 to 588 s each on 16 vCPUs (AMD EPYC, Intel Xeon).", "single points in VASP, in rev-vdW-DF2, optB88-vdW, BEEF-vdW, 2 runs (26 to 42 atoms): 432 to 479 s each on 16 vCPUs (AMD EPYC).", "single points in VASP, in rev-vdW-DF2, with spin (42 atoms): 357 s on 16 vCPUs (AMD EPYC)."]}